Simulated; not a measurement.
{"material": "P-1 HfZrO₄(001) [baddeleyite (001)] on P4/nmm SnO(001)", "family": "junctions of semiconductors and insulators", "design": {"substrate": "SnO", "film": "HfZrO4", "fit": 1}, "method": "One abrupt interface between two stoichiometric slabs in vacuum, at 0 K, with the film strained to the substrate. Indices are on the axes of each space group's standard setting. Each crystal was relaxed beforehand in r²SCAN+rVV10 in VASP. The learned potential PET-MAD ranked its faces and endings, and with D3 chose the arrangement, and but for magnetic metals and some other magnets set the film's thinning and inner displacements and each slab's far face, which DFT holds as they are. r²SCAN+rVV10 in our DFT code (PAW, 480 eV, dipole correction) relaxed up to 6 Å on each side of the interface, and the same atoms of each slab alone, for up to three pairs of endings. The values are those of the pair with the highest work of separation less the cost of its two cuts, which is the potential's less what the bare slabs gain in DFT. Band edges are those of the unstrained bulk crystals in HSE06, plus any spin–orbit shift from r²SCAN in VASP, lined up by the atoms' potentials in each slab's middle, and followed to the interface along any field there.", "check_against_measurements": {"summary": "The valence offsets were compared with published measurements on 103 pairs, whatever face was measured, and the conduction offsets on 40, many of them derived from measured gaps. They were 0.91 and 0.93 eV off (root mean square). Half of the valence offsets were within 0.38 eV, but 19 missed by over 1 eV, and the worst by 3.9 eV. Sorted afterwards, those with a face that is said to be made neutral by a partly filled plane, or with a warning of a field, did no better than predicting no change, and those with a gap of over 6 eV were about 1.2 eV off. The work and the dipole are unchecked. About a fifth of the library was added after this comparison: most of its magnets, ordered alloys and semimetals, every crystal of over 24 atoms, and those with Pr, Nd or a noble gas.", "properties": {"valence offset": {"bar": "missed, with a mean error in a change of 0.92 eV, against a bar of 0.35 and 1.76 for predicting no change", "least_change_taken_as_resolved": "0.95 eV"}, "conduction offset": {"bar": "missed, with a mean error in a change of 0.70 eV, against a bar of 0.35 and 1.42 for predicting no change", "least_change_taken_as_resolved": "0.95 eV"}}}, "warnings": ["HfZrO₄ is a small ordered cell, which stands for a crystal whose mixed atoms are usually disordered. Its gap and band edges may differ from a random one's by a few tenths of an eV.", "Nothing tests how far the two crystals would react in time, or whether this interface could be grown. Other faces, endings or oxygen contents can give very different values."], "caution": "Some of these results are doubtful; see the notes after them.", "substrate": {"formula": "SnO", "space_group": "P4/nmm", "lattice_lengths_A": [3.797, 3.797, 4.771], "face": "(001)", "cells_in_the_ending": 1, "outer_planes_before_relaxing": "Sn, O₂ at 1.2 Å, Sn at 2.3 Å", "on_the_relaxed_bare_face": "each element's outermost atom lies at a depth of 0.0 Å for Sn and 1.2 Å for O", "hse06_gap_eV": 0.24, "r2scan_rvv10_gap_without_spin_orbit_coupling_eV": -0.01, "spin_orbit_coupling_included": true, "bare_ionisation_energy_eV": 4.38, "bare_electron_affinity_eV": 4.13}, "film": {"formula": "HfZrO4", "space_group": "P-1", "lattice_lengths_A": [5.118, 5.194, 5.295], "face": "(001)", "cells_in_the_ending": 1, "outer_planes_before_relaxing": "O, ZrO at 0.8 Å, HfO at 1.6 Å, O₂ at 2.5 Å (the cut goes through a plane of O₂, and leaves it partly filled, with O)", "on_the_relaxed_bare_face": "each element's outermost atom lies at a depth of 0.0 Å for O, 0.8 Å for Zr and 1.0 Å for Hf", "note": "The lattice lengths are the unstrained crystal's, and the bare levels the strained film's.", "hse06_gap_eV": 5.37, "r2scan_rvv10_gap_without_spin_orbit_coupling_eV": 4.29, "spin_orbit_coupling_included": true, "bare_ionisation_energy_eV": 8.24, "bare_electron_affinity_eV": 2.87}, "fit": "1 cell of HfZrO₄(001) on 2 of SnO(001), with [010] along [110], in 28.8 Å² and 88 atoms; the film is strained by +4.9% and +3.4% in the plane and −3.5% along its normal", "values": {"valence_offset_eV": -3.18, "conduction_offset_eV": 1.95, "work_of_separation_J_per_m2": 0.78, "shortest_distance_across_A": 3.03, "interface_dipole_eV": 0.69, "alignment": "straddling (type I), with the lower conduction edge in SnO and the higher valence edge in SnO"}, "standard_errors": {"valence_offset_eV": 0.02, "conduction_offset_eV": 0.02, "interface_dipole_eV": 0.03, "shortest_distance_across_A": 0.01}, "definitions": {"valence_offset_eV": "The film's valence edge less the substrate's.", "conduction_offset_eV": "The film's conduction edge less the substrate's.", "work_of_separation_J_per_m2": "The energy to part the interface into two relaxed slabs, with the film still strained.", "shortest_distance_across_A": "The shortest distance between an atom of the substrate and one of the film.", "interface_dipole_eV": "How far joining raises the film's levels against the substrate's, from where a common vacuum level puts them.", "standard_errors": "Rough allowances for tied endings, a field in a slab, charge in r²SCAN's bands or a semimetal's gap on the k-mesh. They aren't statistical, and leave out the method's own error."}, "search": ["the learned potential PET-MAD, with D3's dispersion, relaxed 32 placings of 2 pairs of endings, and has a work of separation of 0.78 J/m² for this one", "SnO ends, before relaxing and in one cell of its face, in Sn, O₂ at 1.2 Å, Sn at 2.3 Å", "HfZrO₄ ends, before relaxing and in one cell of its face, in O, ZrO at 0.8 Å, HfO at 1.6 Å, O₂ at 2.5 Å (the cut goes through a plane of O₂, and leaves it partly filled, with O)", "HfZrO₄'s indices are on its ordered cell's axes, and its (001) is the (001) face of its parent baddeleyite"], "other_endings": ["in the same DFT with HfZrO₄ ending in O, HfO at 0.8 Å, ZrO at 1.5 Å, O₂ at 2.5 Å (the cut goes through a plane of O₂, and leaves it partly filled, with O), which ranks 0.01 J/m² behind: valence offset −3.14 eV, conduction offset +1.99 eV, dipole +0.76 eV and work of separation 0.78 J/m², with a bare ionisation energy of 8.27 eV for HfZrO₄ and O–Sn nearest across (its joined cell's furthest atom, of O, moved 0.39 Å)", "another pair of endings ties with the first, in this ranking or in the potential's alone, so its values could have come first"], "bonding": "shortest distance across 3.03 Å (O–Sn, the film's atom first); contacts within 1.17 times their covalent radii and 0.7 Å of both atoms' shortest: Zr–Sn 6.9 per nm² at 3.26–3.30 Å, Hf–Sn 6.9 per nm² at 3.56–3.58 Å", "structure": {"cell_A": [[3.797, 3.797, 0.0], [-3.797, 3.797, 0.0], [0.0, 0.0, 57.6]], "symbols": "Sn O O Sn Sn O O Sn Sn O O Sn Sn O O Sn Sn O O Sn Sn O O Sn Sn O O Sn Sn O O Sn Sn O O Sn Sn O O Sn O O Zr Hf O O O O Hf Zr O O O O Zr Hf O O O O Hf Zr O O O O Zr Hf O O O O Hf Zr O O O O Zr Hf O O O O Hf Zr O O", "substrate_atoms": 40, "positions_from_the_learned_potential_A": [[-0.0, 1.9, 7.13], [3.79, 3.8, 8.29], [1.89, 1.9, 8.29], [-1.9, 3.8, 9.44], [0.0, 1.9, 12.04], [0.0, 0.0, 13.19], [1.9, 1.9, 13.19], [-1.9, 3.8, 14.34], [0.0, 1.9, 16.81], [0.0, 0.0, 17.96], [1.9, 1.9, 17.96], [-1.9, 3.8, 19.11], [0.0, 1.9, 21.58], [0.0, 0.0, 22.73], [1.9, 1.9, 22.73], [-1.9, 3.8, 23.88], [0.01, 1.9, 26.59], [-0.01, 7.58, 27.63], [1.91, 1.91, 27.72], [-1.9, 3.76, 28.89], [-0.0, 5.7, 7.13], [-0.01, 3.8, 8.29], [1.89, 5.7, 8.29], [1.89, 3.8, 9.44], [-0.0, 5.7, 12.04], [0.0, 3.8, 13.19], [-1.9, 1.9, 13.19], [1.9, 3.8, 14.34], [-0.0, 5.7, 16.81], [0.0, 3.8, 17.96], [-1.9, 1.9, 17.96], [1.9, 3.8, 19.11], [-0.0, 5.7, 21.58], [0.0, 3.8, 22.73], [-1.9, 1.9, 22.73], [1.9, 3.8, 23.88], [0.01, 5.67, 26.58], [0.02, 3.8, 27.81], [-1.89, 1.89, 27.75], [1.93, 3.77, 28.86], [0.14, 4.69, 50.47], [-0.08, 1.04, 50.15], [0.13, 6.51, 49.66], [0.04, 2.87, 49.42], [2.03, 2.74, 48.98], [-1.89, 3.23, 48.65], [0.19, 5.29, 47.91], [0.08, 2.16, 47.41], [-1.66, 5.65, 47.06], [-1.9, 2.02, 46.76], [2.34, 3.77, 46.45], [-2.23, 3.98, 45.86], [-0.16, 5.56, 45.47], [-1.0, 1.97, 44.78], [3.32, 3.71, 44.59], [-0.7, 3.96, 44.15], [1.33, 3.41, 43.96], [-2.64, 4.28, 43.2], [-0.41, 5.91, 43.02], [-0.59, 2.98, 42.26], [1.44, 2.44, 42.07], [-2.58, 2.69, 41.64], [1.74, 4.43, 41.44], [-2.92, 4.66, 40.68], [-0.79, 6.17, 40.5], [-1.65, 2.6, 39.74], [2.67, 4.34, 39.54], [-1.35, 4.59, 39.11], [0.68, 4.04, 38.91], [0.5, 1.11, 38.16], [2.74, 2.75, 37.98], [-1.24, 3.61, 37.22], [0.79, 3.07, 37.03], [-3.23, 3.32, 36.59], [1.09, 5.06, 36.4], [0.23, 1.47, 35.67], [2.32, 3.04, 35.35], [-2.28, 3.25, 34.72], [1.97, 5.0, 34.44], [-2.08, 5.21, 34.09], [-0.01, 4.79, 33.8], [-0.16, 1.73, 33.2], [1.99, 3.58, 32.65], [-1.98, 4.16, 32.24], [0.03, 3.93, 31.86], [-0.08, 0.32, 31.53], [0.17, 5.76, 31.07], [-0.08, 2.19, 30.66]], "relaxed_positions_A": [[-0.0, 1.9, 7.13], [3.79, 3.8, 8.29], [1.89, 1.9, 8.29], [-1.9, 3.8, 9.44], [0.0, 1.9, 12.04], [0.0, 0.0, 13.19], [1.9, 1.9, 13.19], [-1.9, 3.8, 14.34], [0.0, 1.9, 16.81], [0.0, 0.0, 17.96], [1.9, 1.9, 17.96], [-1.9, 3.8, 19.11], [0.0, 1.9, 21.58], [0.0, 0.0, 22.73], [1.9, 1.9, 22.73], [-1.9, 3.8, 23.88], [-0.0, 1.92, 26.48], [-0.01, 7.59, 27.52], [1.89, 1.92, 27.61], [-1.93, 3.77, 28.78], [-0.0, 5.7, 7.13], [-0.01, 3.8, 8.29], [1.89, 5.7, 8.29], [1.89, 3.8, 9.44], [0.0, 5.7, 12.04], [0.0, 3.8, 13.19], [-1.9, 1.9, 13.19], [1.9, 3.8, 14.34], [0.0, 5.7, 16.81], [0.0, 3.8, 17.96], [-1.9, 1.9, 17.96], [1.9, 3.8, 19.11], [0.0, 5.7, 21.58], [0.0, 3.8, 22.73], [-1.9, 1.9, 22.73], [1.9, 3.8, 23.88], [-0.01, 5.68, 26.47], [0.0, 3.81, 27.72], [-1.9, 1.9, 27.65], [1.92, 3.78, 28.75], [0.14, 4.67, 50.38], [-0.07, 1.02, 50.06], [0.14, 6.49, 49.57], [0.05, 2.86, 49.33], [2.04, 2.73, 48.89], [-1.89, 3.21, 48.56], [0.2, 5.27, 47.82], [0.09, 2.14, 47.32], [-1.66, 5.63, 46.97], [-1.9, 2.0, 46.67], [2.34, 3.76, 46.36], [-2.23, 3.96, 45.77], [-0.16, 5.54, 45.38], [-1.0, 1.95, 44.69], [3.33, 3.7, 44.5], [-0.69, 3.94, 44.06], [1.33, 3.4, 43.87], [-2.64, 4.26, 43.11], [-0.41, 5.9, 42.93], [-0.58, 2.97, 42.17], [1.44, 2.42, 41.98], [-2.58, 2.67, 41.55], [1.75, 4.41, 41.35], [-2.92, 4.64, 40.59], [-0.78, 6.15, 40.41], [-1.65, 2.58, 39.65], [2.68, 4.33, 39.45], [-1.34, 4.57, 39.02], [0.69, 4.03, 38.83], [0.51, 1.1, 38.07], [2.74, 2.73, 37.89], [-1.23, 3.6, 37.13], [0.79, 3.06, 36.94], [-3.23, 3.3, 36.5], [1.1, 5.04, 36.31], [0.25, 1.47, 35.59], [2.33, 3.03, 35.27], [-2.28, 3.24, 34.64], [1.98, 4.99, 34.35], [-2.06, 5.19, 34.0], [-0.0, 4.78, 33.73], [-0.15, 1.72, 33.12], [2.0, 3.58, 32.57], [-1.97, 4.16, 32.16], [0.04, 3.93, 31.77], [-0.06, 0.33, 31.44], [0.18, 5.75, 31.02], [-0.08, 2.19, 30.58]], "largest_force_eV_per_A": 0.033}, "notes_on_the_results": {"warnings": ["r²SCAN all but closes SnO's gap, so its edges are less sure.", "In the slab of HfZrO₄, the elements' potentials have shifted from the bulk's by amounts that differ by 0.43 eV, and their mean places its edges.", "HfZrO₄'s bare levels, and so the dipole, are those of its partly filled plane, and may be far from a real surface's. So may the line-up, where the crystals hardly bond."]}, "run_times": ["structure search with the learned potential PET-MAD and D3 (88 atoms): 151 s on 16 vCPUs (AMD EPYC).", "r²SCAN+rVV10 potentials and edges of a bulk crystal in our DFT code, 2 runs (4 to 12 atoms): 6 to 7 s each on 16 vCPUs (AMD EPYC, Intel Xeon).", "HSE06 band edges of a bulk crystal in our DFT code, 2 runs (4 to 12 atoms): 8 to 9 s each on 16 vCPUs (AMD EPYC).", "r²SCAN+rVV10 relaxation of a slab in our DFT code, 5 runs (40 to 88 atoms): 68 to 631 s each on 16 vCPUs (Intel Xeon).", "r²SCAN+rVV10 single point of a slab in our DFT code, 5 runs (40 to 88 atoms): 29 to 170 s each on 16 vCPUs (Intel Xeon)."]}